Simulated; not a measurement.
{"formula": "La2PdAl6Si4", "space_group": "R-3m", "property": "plasma frequency and Fermi velocity", "method": {"name": "r²SCAN", "program": "The DFT code and BoltzTraP2 26.3.1", "known_error": "In our tests on 28 metals, its plasma frequencies missed the measured ones by 13% in the median and were mostly too high, most of all in the magnets Fe and FeSn, at 1.7 and 2.6 times the measured."}, "notes": ["BoltzTraP2 interpolated the bands from 1633 irreducible k-points. The sums over the Fermi surface are at 300 K, without spin–orbit coupling. The plasma frequency is Drude's, unscreened. All electrons are taken to have one mean free path λ, which isn't calculated. Correlations that make electrons heavier are left out."], "values": {"plasma_frequency_eV": 3.57, "rms_fermi_velocity_1e5_m_per_s": 6.4, "resistivity_times_mean_free_path_1e-16_ohm_m2": 25.7, "lowest_plasma_frequency_eV": 1.97, "highest_plasma_frequency_eV": 4.15, "resistivity_times_mean_free_path_along_best_axis_1e-16_ohm_m2": 19.4, "resistivity_times_mean_free_path_along_worst_axis_1e-16_ohm_m2": 74.1}, "structure": {"cell": {"a": 4.192, "c": 53.072}, "sites": [["La", "6c", 0, 0, 0.4326], ["Pd", "3a", 0, 0, 0], ["Al", "6c", 0, 0, 0.0477], ["Al", "6c", 0, 0, 0.1842], ["Al", "6c", 0, 0, 0.3192], ["Si", "6c", 0, 0, 0.1365], ["Si", "6c", 0, 0, 0.2696]], "relaxed_in": "r²SCAN", "starting_structure": "a guess, made by putting other elements into another crystal's structure, and relaxing or resizing it with learned potentials"}, "ground_state": {"method": "r²SCAN", "program": "dft", "energy_above_hull_meV_per_atom": 0, "magnetic_order": "none"}, "notes_on_the_results": {"notes": ["The plasma frequency is 4.15 eV in the ab plane and 1.97 along c, with a root mean square of 3.57. On their own k-mesh, these sums have 0.25 states per eV and atom at the Fermi level.", "The resistivity times λ is 19.4 × 10⁻¹⁶ Ω m² in the ab plane and 74.1 along c, with a harmonic mean of 25.7."]}, "run_times": {"this_property": ["r²SCAN single point with band energies, 9 runs (13 atoms, 196 k-points): from 9 s (bands at 40 k-points) to 59 s (bands at 1,633 k-points) on 16 vCPUs (AMD EPYC), summing to 3.3 min.", "BoltzTraP2, band interpolation and Boltzmann transport, 5 runs (13 atoms, 5 bands): from 2 s (111 irreducible k-points) to 14 s (1,633 irreducible k-points) on 4 vCPUs (AMD EPYC), summing to 29 s.", "Together these used 55 vCPU-minutes."]}}